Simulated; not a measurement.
{"formula": "Y2Sn3", "space_group": "P-1", "property": "Bader charges", "method": {"name": "r²SCAN, with Bader's analysis of the density", "program": "our DFT code", "known_error": "In our tests on over 100 crystals, our DFT code's and VASP's mean charges of an element differed by 0.01 e in the median, and by about 0.3 e at most, in perchlorates, where our DFT code's match a calculation with all the electrons."}, "notes": ["Sites are numbered by element in the order of the structure's list, and are given only where an element's atoms differ by 0.05 e or more.", "A Bader charge is not an oxidation state: in a salt it's usually smaller, and in an alloy it also counts how the atoms share the space.", "Our own script averages the atoms' charges, and gives any maximum of the density on a bond between two like atoms of a non-metal or metalloid to those atoms.", "Electrons between the atoms, as in an electride, count as an atom's unless the density has a maximum there.", "The values leave out spin–orbit coupling."], "values": {"mean_charges_e": {"Y": 1.54, "Sn": -1.02}, "charges_of_unlike_sites_e": {"Sn1": -1.31, "Sn2": -0.99, "Sn3": -0.89, "Sn4": -0.87, "Sn5": -1.17, "Sn6": -0.91}, "mean_basin_volumes_Å3": {"Y": 17.8, "Sn": 32.4}}, "structure": {"cell": {"a": 6.281, "b": 8.38, "c": 10.979, "alpha": 107.74, "beta": 96.97, "gamma": 100.6}, "sites": [["Y", "2i", 0.0382, 0.2474, 0.4365], ["Y", "2i", 0.1283, 0.2497, 0.8851], ["Y", "2i", 0.3317, 0.5329, 0.2474], ["Y", "2i", 0.4451, 0.0732, 0.1628], ["Sn", "2i", 0.0434, 0.852, 0.8816], ["Sn", "2i", 0.1736, 0.5284, 0.7222], ["Sn", "2i", 0.2198, 0.9066, 0.3618], ["Sn", "2i", 0.3217, 0.1034, 0.6405], ["Sn", "2i", 0.3554, 0.6647, 0.0037], ["Sn", "2i", 0.4392, 0.6688, 0.5551]], "relaxed_in": "r²SCAN", "starting_structure": "a guess, made by putting other elements into another crystal's structure, and relaxing or resizing it with learned potentials"}, "ground_state": {"method": "r²SCAN", "program": "our DFT code", "energy_above_hull_meV_per_atom": 34, "magnetic_order": "none"}, "run_times": {"this_property": ["Our DFT code, r²SCAN single point with Bader charges (20 atoms, 192 k-points): 73 s on 16 vCPUs (Intel Xeon)."]}}